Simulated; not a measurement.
{"series": "Guests at the Σ9 (221)[1-10] symmetric tilt boundary of Au (fcc)", "what_changes": "the guest", "about": "These values are gathered from the members' own records, and the series may have further members that aren't given here. A pair of members is compared in the methods that have both. The methods disagree on it if two put it in opposite orders, each by more than any stated margin, and it's otherwise too close to tell if one is within that margin. Signs are counted likewise. A percentage is null where the mean size is within the margin. Agreement between methods doesn't show that they're right.", "quantities": [{"quantity": "segregation energy, in eV: the guest's lowest form at the boundary less its lowest in the bulk, so negative where it's bound", "methods_and_checks": ["r²SCAN relaxations, from a learned potential's search, with the other methods as single points on those structures, scaled to their own lattices. They're at 0 K, with one guest in a small periodic cell. In our tests on 14 cases in metals, twice the area moved the lowest segregation energy by 0.04 eV on average (6% of the mean size, and at most 0.20 eV), and the change in the work of separation by 0.05 eV on average (5% of the mean size, and at most 0.39 eV). Harder searches on other potentials found a form over 0.05 eV lower, in the bulk or at the boundary, in none of 40 random cases, and on the faces in 1 of 40. This sort missed its lab check, of segregation energies in metals. Differences between guests' enthalpies in one metal were off by 0.43 eV, or 139% of their measured size. The median of three of our higher-energy boundaries stood for a polycrystal. Ours is the lowest site's energy at 0 K, while a measurement is made hot, and averages over many sites."], "members": [{"member": "K", "r²SCAN": -1.01, "PBEsol": -0.95, "RPBE": -0.98}, {"member": "Sn", "r²SCAN": -0.35, "PBEsol": -0.37, "RPBE": -0.25}, {"member": "Tl", "r²SCAN": -0.42, "PBEsol": -0.45, "RPBE": -0.38}, {"member": "Pb", "r²SCAN": -0.53, "PBEsol": -0.61, "RPBE": -0.45}, {"member": "Bi", "r²SCAN": -0.49, "PBEsol": -0.6, "RPBE": -0.38}], "agreement": {"margin": 0.05, "all methods": {"on_each_member's_sign": {"agree": 5, "disagree": 0}, "on_each_pair's_order": {"agree": 8, "disagree": 0, "too_close_to_tell": 2}}, "PBEsol against r²SCAN": {"on_each_member's_sign": {"agree": 5, "disagree": 0}, "on_each_pair's_order": {"agree": 9, "disagree": 0, "too_close_to_tell": 1}, "mean_difference": -0.036, "mean_absolute_difference_as_percent_of_the_mean_size": 10.7, "mean_absolute_difference_in_changes_between_members_as_percent_of_their_mean_size": 28.0}, "RPBE against r²SCAN": {"on_each_member's_sign": {"agree": 5, "disagree": 0}, "on_each_pair's_order": {"agree": 8, "disagree": 0, "too_close_to_tell": 2}, "mean_difference": 0.072, "mean_absolute_difference_as_percent_of_the_mean_size": 12.9, "mean_absolute_difference_in_changes_between_members_as_percent_of_their_mean_size": 15.4}}}, {"quantity": "change in the ideal work of separation, in eV for each guest, when the boundary is parted into two free faces, with the guest in its lowest form on or just under either face", "methods_and_checks": ["r²SCAN relaxations, from a learned potential's search, with the other methods as single points on those structures, scaled to their own lattices. They're at 0 K, with one guest in a small periodic cell. In our tests on 14 cases in metals, twice the area moved the lowest segregation energy by 0.04 eV on average (6% of the mean size, and at most 0.20 eV), and the change in the work of separation by 0.05 eV on average (5% of the mean size, and at most 0.39 eV). Harder searches on other potentials found a form over 0.05 eV lower, in the bulk or at the boundary, in none of 40 random cases, and on the faces in 1 of 40. This sort passed its lab check, of the sign of a guest's effect on cohesion in metals. Most of those measurements are loose, and the size of the change is unchecked."], "members": [{"member": "K", "r²SCAN": -1.65, "PBEsol": -2.0, "RPBE": -1.39}, {"member": "Sn", "r²SCAN": -0.66, "PBEsol": -0.64, "RPBE": -0.46}, {"member": "Tl", "r²SCAN": -0.89, "PBEsol": -0.86, "RPBE": -0.83}, {"member": "Pb", "r²SCAN": -0.96, "PBEsol": -0.97, "RPBE": -0.72}, {"member": "Bi", "r²SCAN": -1.04, "PBEsol": -0.98, "RPBE": -0.69}], "agreement": {"margin": 0.05, "all methods": {"on_each_member's_sign": {"agree": 5, "disagree": 0}, "on_each_pair's_order": {"agree": 7, "disagree": 2, "too_close_to_tell": 1}}, "PBEsol against r²SCAN": {"on_each_member's_sign": {"agree": 5, "disagree": 0}, "on_each_pair's_order": {"agree": 9, "disagree": 0, "too_close_to_tell": 1}, "mean_difference": -0.05, "mean_absolute_difference_as_percent_of_the_mean_size": 9.0, "mean_absolute_difference_in_changes_between_members_as_percent_of_their_mean_size": 40.4}, "RPBE against r²SCAN": {"on_each_member's_sign": {"agree": 5, "disagree": 0}, "on_each_pair's_order": {"agree": 7, "disagree": 2, "too_close_to_tell": 1}, "mean_difference": 0.222, "mean_absolute_difference_as_percent_of_the_mean_size": 21.3, "mean_absolute_difference_in_changes_between_members_as_percent_of_their_mean_size": 30.0}}}]}